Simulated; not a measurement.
{"reaction": "Ru(C2H5)Cp(CO)2 + F → Ru(CH3CH)Cp(CO)2 + HF", "what": "Abstraction in the gas: F takes H from C.", "abbreviations": {"Cp": "cyclopentadienyl, C5H5"}, "about": "One reaction of two uncharged molecules in the gas. The first is a precursor for atomic layer or chemical vapour deposition, a fragment of one or the product of its earlier exchanges, and the other a co-reactant, etchant, by-product or radical that it may meet. Such reactions run where doses overlap, and are only analogues of those on a surface. The reaction was listed by rule, so the same pair may react faster in another way, and its molecules may never have been made. Each is taken as a monomer, though some, such as BH3 and many of Al's, dimerise. Formulas show which atoms are joined, and no multiple bonds.", "method": {"program": "PySCF 2.15.1, in Gaussian basis sets with density fitting. Elements beyond Kr have scalar-relativistic core potentials, and lighter ones no relativity.", "search": "The learned potential OrbMol-v2 searched each molecule's shapes, conformers and spins. It sought the path from random guesses with the bonds half made, and by drawing the free molecules together, and followed each saddle down on both sides. Isomers of one complex are taken to interconvert freely.", "structures": "The lowest few forms of each molecule and the lowest path's saddles were relaxed in ωB97X-D3(BJ), in def2-TZVP with def2-SVP on C and H. So were that path's intermediates, and the reactants' complex and the deepest one where the potential binds them by over 34 kJ/mol, in one whole spin. That functional also gave the harmonic vibrations (by finite differences), the dipoles, the Mayer bond orders and the Hirshfeld charges, whose free atoms are spherical, spin-restricted Hartree–Fock ones.", "energies": "Single points on those structures in def2-TZVPD, with no counterpoise correction. ωB97M-V is the main method, and each molecule has the spin that is lowest in it. Open shells are unrestricted, and so is a singlet saddle, pair's complex or molecule with a partly filled d shell, where ωB97X-D3(BJ) finds that lower. Those states were tested for stability only in that functional, from which the others start. The d⁰ molecules of Cr, Ru and Os were tested too, unless a doubt says otherwise, but are taken as open shells only where all four functionals prefer that by 8 kJ/mol or more, since exact exchange favours it. Other singlet molecules are restricted and untested. r²SCAN has no exact exchange, and usually puts barriers too low. Spin–orbit coupling is left out, but for the levels of free O, OH and halogen atoms, which are from separate first-order PBE0 runs in our DFT code.", "thermal_terms": "Ideal gases at 1 bar, of rigid rotors with unscaled harmonic vibrations, each in one conformer. The entropy of modes under about 100 cm⁻¹ is damped by Grimme's formula. All the methods share these terms.", "rates": "Transition-state theory from the free reactants over each saddle, with Eckart's tunnelling. That is in series with their meeting, as hard spheres 5 Å across, and with the products' parting, by detailed balance with such a meeting (or for a single product, with its falling apart at kT/h). They're forward rates, in the limit of high pressure, with any complex in a steady state. An error of 10 kJ/mol changes one eightfold at 300 °C. The shared entropies' error can be tenfold too, and isn't in the spread."}, "known_errors": ["Against measurements on small molecules, ωB97M-V missed three of our five marks. Its reaction enthalpies are off by 7 kJ/mol on average (8%) in 27 cases with no transition metal, which passed, and by 20 (24%) in 14 with one, which missed. Its 16 rates of abstraction are off threefold on average, which passed. Its 12 other rates are off twentyfold, and their changes between like cases by 106%, which missed. The worst are its only two of transition metals: Ti(NMe2)4 with NH3 is ten million times too slow, for no known reason, and Fe(CO)4 with H2, which changes spin, 20,000 times too fast. Its 20 activation energies are off by 7 kJ/mol (42%), which missed. In that order CCSD(T), which lacks that Ti case, is off by 6%, 16%, elevenfold, eightfold and 21%. Four more cases have no calculated rate. Nearly all the rates are of silanes and germanes, and none is of Mo, W, Ru, Rh or Ir, nor of an exchange between centres, a silylation, an addition to an oxo or a transfer of O.", "In 47 random cases with a rate, most of them small, a separate search from other random starts gave one over ten times higher in 1 (2%), by 300,000 times, and over ten times lower in 2.", "DFT refines only the potential's lowest saddle for a stage, unless that fails. "], "molecules": {"Ru(C2H5)Cp(CO)2": {"spin": "singlet", "reacting_bonds": ["C–H 1.10 Å, order 0.95"], "charges_e": ["Ru +0.33", "C -0.20"], "dipole_D": 2.94, "symmetry_number": 1}, "F": {"spin": "doublet", "dipole_D": 0.0, "symmetry_number": 1}, "Ru(CH3CH)Cp(CO)2": {"spin": "doublet", "charges_e": ["Ru +0.33"], "dipole_D": 2.87, "symmetry_number": 1}, "HF": {"spin": "singlet", "reacting_bonds": ["F–H 0.93 Å, order 0.97"], "charges_e": ["F -0.22"], "dipole_D": 1.9, "symmetry_number": 1}}, "reaction_enthalpy_at_298_K_kJ_mol": {"ωB97M-V": -156.6, "PW6B95-D3(BJ)": -159.1, "PBE0-D3(BJ)": -160.6, "r²SCAN-D4": -172.9, "range": "16.3 kJ/mol, 10% of their mean size", "signs": "agree"}, "of_which_zero_point_kJ_mol": -13.4, "reaction_entropy_at_298_K_J_mol_K": 29.0, "ωB97M-V_reaction_free_energy_at_1_bar_kJ_mol": {"100 °C": -167.3, "200 °C": -170.1, "300 °C": -172.9, "400 °C": -175.8}, "paths": [{"whole_spin": "doublet", "tries": 88, "path": "The lowest found. A lower one may exist.", "stages": [{"no_barrier": "On the potential the free reactants can fall together into the products' complex with no barrier. ωB97X-D3(BJ) single points at 18 places on that approach, from -14 to -178 kJ/mol over those molecules in their lowest spins, show none over 4 kJ/mol, though one between two of them wouldn't show, and that functional and basis tend to bind more than ωB97M-V does."}], "lowest_complexes_found": [{"what": "the products' complex", "enthalpy_over_the_free_reactants_at_298_K_kJ_mol": {"ωB97M-V": -195.2, "PW6B95-D3(BJ)": -197.7, "PBE0-D3(BJ)": -201.3, "r²SCAN-D4": -216.4, "range": "21.2 kJ/mol, 10% of their mean size", "signs": "agree"}, "entropy_at_298_K_J_mol_K": -105.4, "parting": ["C–H 1.83 Å, order 0.17"], "forming": ["F–H 0.96 Å, order 0.86"], "charge_on_the_first_reactants_atoms_e": 0.26, "spin_on_them": 0.94}, {"what": "the reactants' complex", "enthalpy_over_the_free_reactants_at_298_K_kJ_mol": {"ωB97M-V": -158.8, "PW6B95-D3(BJ)": -166.1, "PBE0-D3(BJ)": -155.4, "r²SCAN-D4": -190.7, "range": "35.3 kJ/mol, 21% of their mean size", "signs": "agree"}, "entropy_at_298_K_J_mol_K": -113.3, "parting": ["C–H 1.10 Å, order 0.91"], "forming": ["F–H 2.23 Å, order 0.00"], "other_bonds_between_the_two": ["Ru–F 2.06 Å, order 0.60"], "charge_on_the_first_reactants_atoms_e": 0.39, "spin_on_them": 0.93}]}], "rates": {"no_saddle": "The methods enter only by the reaction's free energy, so their agreement says nothing of the rate's error.", "°C": [100, 200, 300, 400], "log10_rate_constant_cm3_per_molecule_and_s": {"hard spheres": [-9.3, -9.2, -9.2, -9.2]}, "ωB97M-V_log10_chance_per_collision": [0.0, 0.0, 0.0, 0.0], "ωB97M-V_limited_at_300_°C_by": "the reactants' meeting, so this is only a ceiling, and the need to line up can make the real rate far lower"}, "run_times": ["search over shapes, conformers and spins, with the learned potential OrbMol-v2, 3 runs (2 to 22 atoms): 12 to 219 s each on 4 vCPUs (AMD EPYC).", "ωB97X-D3(BJ) relaxations and vibrations, and single points in four functionals, in PySCF, 2 runs (21 to 22 atoms): 4,046 to 5,377 s each on 8 vCPUs (AMD EPYC).", "ωB97X-D3(BJ) relaxations and vibrations, and single points in four functionals, in PySCF, 2 runs (1 to 2 atoms): 7 to 10 s each on 4 vCPUs (AMD EPYC, Intel Xeon).", "search for a reaction's path, with the learned potential OrbMol-v2 (23 atoms): 996 s on 16 vCPUs (AMD EPYC).", "ωB97X-D3(BJ) single points along a path, in PySCF (23 atoms): 1,518 s on 16 vCPUs (AMD EPYC).", "ωB97X-D3(BJ) relaxation of a complex, its vibrations, and single points in four functionals, in PySCF, 2 runs (23 atoms): 4,092 to 5,165 s each on 16 vCPUs (AMD EPYC)."]}